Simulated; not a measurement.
{"series": "The 180° wall on (010), with the tetragonal pattern reversed and the polar layers in register, which is locally Pbca, moving so that the threefold oxygens pass through the cations' plane, into the next tetrahedron along c, in HfO₂ alloyed with Y and Nb in the ratio 1:1, in arrangement 1", "what_changes": "the share of its Hf that is replaced", "about": "These values are gathered from the members' own records, and the series may have further members that aren't given here. A pair of members is compared in the methods that have both. The methods disagree on it if two put it in opposite orders, each by more than any stated margin, and it's otherwise too close to tell if one is within that margin. Signs are counted likewise. A percentage is null where the mean size is within the margin. Agreement between methods doesn't show that they're right.", "quantities": [{"quantity": "the wall's energy, in mJ/m²", "methods_and_checks": ["Plane-wave PAW DFT at 0 K in the DFT code. The structures are r²SCAN+rVV10's, and the other methods are single points on those, scaled to their own lattices. No directly measured wall energy was found to check these against."], "members": [{"member": "3.6%", "r²SCAN+rVV10": -32.0, "r²SCAN": -20.0, "PBEsol": -25.0, "LDA": -33.0, "HSE06": -12.0}, {"member": "7.1%", "r²SCAN+rVV10": -48.0, "r²SCAN": -37.0, "PBEsol": -40.0, "LDA": -48.0, "HSE06": -29.0}, {"member": "14.3%", "r²SCAN+rVV10": -44.0, "r²SCAN": -33.0, "PBEsol": -37.0, "LDA": -45.0, "HSE06": -25.0}, {"member": "17.9%", "r²SCAN+rVV10": -39.0, "r²SCAN": -28.0, "PBEsol": -32.0, "LDA": -41.0, "HSE06": -19.0}], "agreement": {"margin": 10.0, "all methods": {"on_each_member's_sign": {"agree": 4, "disagree": 0}, "on_each_pair's_order": {"agree": 2, "disagree": 0, "too_close_to_tell": 4}}, "r²SCAN against r²SCAN+rVV10": {"on_each_member's_sign": {"agree": 4, "disagree": 0}, "on_each_pair's_order": {"agree": 2, "disagree": 0, "too_close_to_tell": 4}, "mean_difference": 11.2, "mean_absolute_difference_as_percent_of_the_mean_size": 27.6, "mean_absolute_difference_in_changes_between_members_as_percent_of_their_mean_size": null}, "PBEsol against r²SCAN+rVV10": {"on_each_member's_sign": {"agree": 4, "disagree": 0}, "on_each_pair's_order": {"agree": 2, "disagree": 0, "too_close_to_tell": 4}, "mean_difference": 7.25, "mean_absolute_difference_as_percent_of_the_mean_size": 17.8, "mean_absolute_difference_in_changes_between_members_as_percent_of_their_mean_size": null}, "LDA against r²SCAN+rVV10": {"on_each_member's_sign": {"agree": 4, "disagree": 0}, "on_each_pair's_order": {"agree": 2, "disagree": 0, "too_close_to_tell": 4}, "mean_difference": -1.0, "mean_absolute_difference_as_percent_of_the_mean_size": 2.5, "mean_absolute_difference_in_changes_between_members_as_percent_of_their_mean_size": null}, "HSE06 against r²SCAN+rVV10": {"on_each_member's_sign": {"agree": 4, "disagree": 0}, "on_each_pair's_order": {"agree": 2, "disagree": 0, "too_close_to_tell": 4}, "mean_difference": 19.5, "mean_absolute_difference_as_percent_of_the_mean_size": 47.9, "mean_absolute_difference_in_changes_between_members_as_percent_of_their_mean_size": null}}}, {"quantity": "the mean barrier to one step of the wall, in mJ/m²", "methods_and_checks": ["Plane-wave PAW DFT at 0 K in the DFT code. The structures are r²SCAN+rVV10's, and the other methods are single points on those, scaled to their own lattices. These barriers are for a periodic cell, and none has been checked against a measurement. In AlN eight defects' effects on one changed by 100% of their mean size, on average, in a cell of twice the area."], "members": [{"member": "3.6%", "note": "The three steps happen to pass no Y.", "r²SCAN+rVV10": 275.0, "r²SCAN": 283.0, "PBEsol": 271.0, "LDA": 287.0, "HSE06": 306.0}, {"member": "7.1%", "note": "The three steps happen to pass no Nb.", "r²SCAN+rVV10": 289.0, "r²SCAN": 300.0, "PBEsol": 283.0, "LDA": 296.0, "HSE06": 323.0}, {"member": "14.3%", "r²SCAN+rVV10": 270.0, "r²SCAN": 277.0, "PBEsol": 265.0, "LDA": 281.0, "HSE06": 301.0}, {"member": "17.9%", "r²SCAN+rVV10": 270.0, "r²SCAN": 277.0, "PBEsol": 262.0, "LDA": 276.0, "HSE06": 297.0}], "agreement": {"margin": 10.0, "all methods": {"on_each_member's_sign": {"agree": 4, "disagree": 0}, "on_each_pair's_order": {"agree": 2, "disagree": 0, "too_close_to_tell": 4}}, "r²SCAN against r²SCAN+rVV10": {"on_each_member's_sign": {"agree": 4, "disagree": 0}, "on_each_pair's_order": {"agree": 3, "disagree": 0, "too_close_to_tell": 3}, "mean_difference": 8.25, "mean_absolute_difference_as_percent_of_the_mean_size": 3.0, "mean_absolute_difference_in_changes_between_members_as_percent_of_their_mean_size": 21.0}, "PBEsol against r²SCAN+rVV10": {"on_each_member's_sign": {"agree": 4, "disagree": 0}, "on_each_pair's_order": {"agree": 3, "disagree": 0, "too_close_to_tell": 3}, "mean_difference": -5.75, "mean_absolute_difference_as_percent_of_the_mean_size": 2.1, "mean_absolute_difference_in_changes_between_members_as_percent_of_their_mean_size": 21.0}, "LDA against r²SCAN+rVV10": {"on_each_member's_sign": {"agree": 4, "disagree": 0}, "on_each_pair's_order": {"agree": 2, "disagree": 0, "too_close_to_tell": 4}, "mean_difference": 9.0, "mean_absolute_difference_as_percent_of_the_mean_size": 3.3, "mean_absolute_difference_in_changes_between_members_as_percent_of_their_mean_size": 35.5}, "HSE06 against r²SCAN+rVV10": {"on_each_member's_sign": {"agree": 4, "disagree": 0}, "on_each_pair's_order": {"agree": 3, "disagree": 0, "too_close_to_tell": 3}, "mean_difference": 30.8, "mean_absolute_difference_as_percent_of_the_mean_size": 11.1, "mean_absolute_difference_in_changes_between_members_as_percent_of_their_mean_size": 33.9}}}]}